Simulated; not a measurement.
{"formula": "Zn3Al2Cr12Se24", "space_group": "I-4m2", "property": "magnetic ground state among collinear orders", "method": {"name": "r²SCAN", "program": "dft", "known_error": "On insulators without a U in our tests, it told rightly whether a magnet has a net moment or is an antiferromagnet in 124 of 135, missed measured ordered moments by 0.4 μB on average, and gave an order to 9 of 22 that really have none. Its competing phases and elements may have used any of our builds. Put on one zero, their energies agreed within 0.13 meV per atom in nine of ten, but about one magnetic run in fifty ended in another state."}, "notes": ["The moments are spins alone, and a site's is that within a sphere whose radius is about 0.4 of its atom's shortest bond.", "A label such as Cr1 counts that element's sites, in the structure's order."], "caution": "Some of these results are doubtful; see the notes after them.", "values": {"magnetic_order": "ferromagnetic", "kind_of_order_is_decided_in_this_method": true, "net_moment_μB_per_formula_unit": 36.0, "magnetisation_T": 0.48, "site_moments_μB": {"Cr1": 2.92, "Cr2": 2.9, "Cr3": 2.91, "Se1": -0.09, "Se2": -0.1, "Se3": -0.14, "Se4": -0.06, "Se5": -0.07, "Se6": -0.07}, "list_of_orders": [{"order": "parallel spins", "energy_meV_per_magnetic_atom": 0}, {"order": "spins opposed in none of the Cr1–Cr1 pairs at 3.54 Å, none of the Cr3–Cr3 pairs at 3.72 Å, none of the Cr2–Cr3 pairs at 3.77 Å and all of the Cr1–Cr1 pairs at 3.86 Å", "energy_meV_per_magnetic_atom": 1.8}, {"order": "spins opposed in none of the Cr1–Cr1 pairs at 3.54 Å, none of the Cr3–Cr3 pairs at 3.72 Å, half of the Cr2–Cr3 pairs at 3.77 Å and all of the Cr1–Cr1 pairs at 3.86 Å", "energy_meV_per_magnetic_atom": 3.4}, {"order": "spins opposed in all of the Cr1–Cr1 pairs at 3.54 Å, none of the Cr3–Cr3 pairs at 3.72 Å, none of the Cr2–Cr3 pairs at 3.77 Å and half of the Cr1–Cr1 pairs at 3.86 Å", "energy_meV_per_magnetic_atom": 22}]}, "structure": {"cell": {"a": 7.442, "c": 31.547}, "sites": [["Zn", "2a", 0, 0, 0], ["Zn", "4f", 0, 0.5, 0.0829], ["Al", "4e", 0, 0, 0.3312], ["Cr", "8i", 0.2379, 0, 0.7928], ["Cr", "8i", 0.2465, 0, 0.1266], ["Cr", "8i", 0.2498, 0, 0.4582], ["Se", "8i", 0.2313, 0, 0.5382], ["Se", "8i", 0.2307, 0, 0.8723], ["Se", "8i", 0.2334, 0, 0.2054], ["Se", "8i", 0.2665, 0, 0.7113], ["Se", "8i", 0.2643, 0, 0.3768], ["Se", "8i", 0.2694, 0, 0.0452]], "relaxed_in": "r²SCAN", "starting_structure": "a guess, made by putting other elements into another crystal's structure, and relaxing or resizing it with learned potentials"}, "ground_state": {"method": "r²SCAN", "program": "dft", "energy_above_hull_meV_per_atom": 4}, "notes_on_the_results": {"notes": ["By their coarse meshes of k-points, the list's energies can be several meV off.", "This is the lowest state found from 68 collinear starts. The list's distances and energies, per Cr, are from rougher runs with fewer k-points, on the structure relaxed from parallel spins. With the two compared states relaxed and with the full k-points, the best other state of short period (spins opposed in none of the Cr1–Cr1 pairs at 3.54 Å, none of Cr3–Cr3 at 3.72 Å, all of Cr2–Cr3 at 3.77 Å and none of Cr1–Cr1 at 3.86 Å) lies 3.0 meV per Cr higher. An order that turns over less often, as with two layers up and two down, or unevenly, as with one spin in four, lies closer to parallel spins, at +1.8 meV per Cr with the full k-points, but isn't counted as the best other state. The list leaves out further states, from +3.6 up.", "Without a U, the gap in r²SCAN of a compound with moments on an open d shell can be several times too narrow."]}}